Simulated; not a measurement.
{"series": "Selective deposition: MoO₂Cl₂ [dichlorodioxomolybdenum] on a layer of each inhibitor on β-Si₃N₄(0001) with 6.0 OH and 6.0 NH per nm²", "what_changes": "the inhibitor", "about": "These values are gathered from the members' own records, and the series may have further members that aren't given here. A pair of members is compared in the methods that have both. The methods disagree on it if two put it in opposite orders, each by more than any stated margin, and it's otherwise too close to tell if one is within that margin. Signs are counted likewise. A percentage is null where the mean size is within the margin. Agreement between methods doesn't show that they're right.", "quantities": [{"quantity": "the whole precursor's adsorption energy on the full layer, in eV", "methods_and_checks": ["Plane-wave PAW DFT on slabs in the DFT code. Learned potentials proposed the structures, r²SCAN+rVV10 converged them, and any other method is a single point on those. Energies have no zero-point terms. Each member has the fastest of its searched reactions, by transition-state theory at 250 °C and 10 Pa, so the sort can change along the series. A product can fall back until its by-product leaves, or until a further step uses it up, which is assumed to take a second. An H atom that splits off an arriving molecule on a metal is assumed not to return. The layer is one packing in a small periodic cell, on an ideal slab, and a missing molecule repeats in every cell. A real layer has a range of gaps, and boundaries and dirt, and can spread aside to make room. A co-reactant can also change it, as by hydrolysing a silane's remaining ligands. So these numbers don't say whether a real film grows. No barrier in a layer has been checked against a measurement. Forty cases on layers were searched again, from another seed and with twice the effort. In r²SCAN+rVV10, 76 bound states moved by 0.06 eV on average (5% of the binding), and three were lower by 0.2 to 0.9 eV. 126 reactions' tops moved by 0.15 eV (13% of their mean distance from the gas's level): 12 were lower by 0.2 to 1.3 eV, and 14 higher by 0.2 to 1.0. So the fastest rate at 250 °C moved over a hundredfold on 17 of 75 faces. Both searches share their potentials and their rules for sites, and can miss the same path. These are calculated steps on ideal slabs, and no forecast of whether or where a film grows, even where the methods agree. A rule that we built on such steps called 22 of 50 published cases of selective deposition rightly (44%), where always saying “no selectivity” gets 25."], "members": [{"member": "SiMe₂(NMe₂)₂ [bis(dimethylamino)dimethylsilane]", "r²SCAN+rVV10": -0.66, "rev-vdW-DF2": -0.54, "optB88-vdW": -0.67, "HSE06-D3(BJ)": -0.67}, {"member": "SiMe₃(NMe₂) [(dimethylamino)trimethylsilane]", "r²SCAN+rVV10": -0.4, "rev-vdW-DF2": -0.29, "optB88-vdW": -0.47, "HSE06-D3(BJ)": -0.5}], "agreement": {"margin": 0.1, "all methods": {"on_each_member's_sign": {"agree": 2, "disagree": 0}, "on_each_pair's_order": {"agree": 1, "disagree": 0}}, "rev-vdW-DF2 against r²SCAN+rVV10": {"on_each_member's_sign": {"agree": 2, "disagree": 0}, "on_each_pair's_order": {"agree": 1, "disagree": 0}, "mean_difference": 0.115, "mean_absolute_difference_as_percent_of_the_mean_size": 21.7, "mean_absolute_difference_in_changes_between_members_as_percent_of_their_mean_size": 3.8}, "optB88-vdW against r²SCAN+rVV10": {"on_each_member's_sign": {"agree": 2, "disagree": 0}, "on_each_pair's_order": {"agree": 1, "disagree": 0}, "mean_difference": -0.04, "mean_absolute_difference_as_percent_of_the_mean_size": 7.5, "mean_absolute_difference_in_changes_between_members_as_percent_of_their_mean_size": 23.1}, "HSE06-D3(BJ) against r²SCAN+rVV10": {"on_each_member's_sign": {"agree": 2, "disagree": 0}, "on_each_pair's_order": {"agree": 1, "disagree": 0}, "mean_difference": -0.055, "mean_absolute_difference_as_percent_of_the_mean_size": 10.4, "mean_absolute_difference_in_changes_between_members_as_percent_of_their_mean_size": 34.6}}}, {"quantity": "the energy of the fastest reaction's top on the full layer, from the reactants, in eV", "methods_and_checks": ["Plane-wave PAW DFT on slabs in the DFT code. Learned potentials proposed the structures, r²SCAN+rVV10 converged them, and any other method is a single point on those. Energies have no zero-point terms. Each member has the fastest of its searched reactions, by transition-state theory at 250 °C and 10 Pa, so the sort can change along the series. A product can fall back until its by-product leaves, or until a further step uses it up, which is assumed to take a second. An H atom that splits off an arriving molecule on a metal is assumed not to return. The layer is one packing in a small periodic cell, on an ideal slab, and a missing molecule repeats in every cell. A real layer has a range of gaps, and boundaries and dirt, and can spread aside to make room. A co-reactant can also change it, as by hydrolysing a silane's remaining ligands. So these numbers don't say whether a real film grows. No barrier in a layer has been checked against a measurement. Forty cases on layers were searched again, from another seed and with twice the effort. In r²SCAN+rVV10, 76 bound states moved by 0.06 eV on average (5% of the binding), and three were lower by 0.2 to 0.9 eV. 126 reactions' tops moved by 0.15 eV (13% of their mean distance from the gas's level): 12 were lower by 0.2 to 1.3 eV, and 14 higher by 0.2 to 1.0. So the fastest rate at 250 °C moved over a hundredfold on 17 of 75 faces. Both searches share their potentials and their rules for sites, and can miss the same path. These are calculated steps on ideal slabs, and no forecast of whether or where a film grows, even where the methods agree. A rule that we built on such steps called 22 of 50 published cases of selective deposition rightly (44%), where always saying “no selectivity” gets 25."], "members": [{"member": "SiMe₂(NMe₂)₂ [bis(dimethylamino)dimethylsilane]", "note": "O–H* + MoO₂Cl₂ → O–MoO₂Cl* + HCl.", "r²SCAN+rVV10": 0.99, "rev-vdW-DF2": 1.26, "optB88-vdW": 1.05, "HSE06-D3(BJ)": 1.0}, {"member": "SiMe₃(NMe₂) [(dimethylamino)trimethylsilane]", "note": "O–H* + MoO₂Cl₂ → O–MoO₂Cl* + HCl. Its top is a constrained structure, and no saddle.", "r²SCAN+rVV10": 0.67, "rev-vdW-DF2": 0.91, "optB88-vdW": 0.68, "HSE06-D3(BJ)": 0.62}], "agreement": {"margin": 0.1, "all methods": {"on_each_member's_sign": {"agree": 2, "disagree": 0}, "on_each_pair's_order": {"agree": 1, "disagree": 0}}, "rev-vdW-DF2 against r²SCAN+rVV10": {"on_each_member's_sign": {"agree": 2, "disagree": 0}, "on_each_pair's_order": {"agree": 1, "disagree": 0}, "mean_difference": 0.255, "mean_absolute_difference_as_percent_of_the_mean_size": 30.7, "mean_absolute_difference_in_changes_between_members_as_percent_of_their_mean_size": 9.4}, "optB88-vdW against r²SCAN+rVV10": {"on_each_member's_sign": {"agree": 2, "disagree": 0}, "on_each_pair's_order": {"agree": 1, "disagree": 0}, "mean_difference": 0.035, "mean_absolute_difference_as_percent_of_the_mean_size": 4.2, "mean_absolute_difference_in_changes_between_members_as_percent_of_their_mean_size": 15.6}, "HSE06-D3(BJ) against r²SCAN+rVV10": {"on_each_member's_sign": {"agree": 2, "disagree": 0}, "on_each_pair's_order": {"agree": 1, "disagree": 0}, "mean_difference": -0.02, "mean_absolute_difference_as_percent_of_the_mean_size": 3.6, "mean_absolute_difference_in_changes_between_members_as_percent_of_their_mean_size": 18.8}}}, {"quantity": "the whole precursor's adsorption energy on the layer with one molecule missing, in eV", "methods_and_checks": ["Plane-wave PAW DFT on slabs in the DFT code. Learned potentials proposed the structures, r²SCAN+rVV10 converged them, and any other method is a single point on those. Energies have no zero-point terms. Each member has the fastest of its searched reactions, by transition-state theory at 250 °C and 10 Pa, so the sort can change along the series. A product can fall back until its by-product leaves, or until a further step uses it up, which is assumed to take a second. An H atom that splits off an arriving molecule on a metal is assumed not to return. The layer is one packing in a small periodic cell, on an ideal slab, and a missing molecule repeats in every cell. A real layer has a range of gaps, and boundaries and dirt, and can spread aside to make room. A co-reactant can also change it, as by hydrolysing a silane's remaining ligands. So these numbers don't say whether a real film grows. No barrier in a layer has been checked against a measurement. Forty cases on layers were searched again, from another seed and with twice the effort. In r²SCAN+rVV10, 76 bound states moved by 0.06 eV on average (5% of the binding), and three were lower by 0.2 to 0.9 eV. 126 reactions' tops moved by 0.15 eV (13% of their mean distance from the gas's level): 12 were lower by 0.2 to 1.3 eV, and 14 higher by 0.2 to 1.0. So the fastest rate at 250 °C moved over a hundredfold on 17 of 75 faces. Both searches share their potentials and their rules for sites, and can miss the same path. These are calculated steps on ideal slabs, and no forecast of whether or where a film grows, even where the methods agree. A rule that we built on such steps called 22 of 50 published cases of selective deposition rightly (44%), where always saying “no selectivity” gets 25."], "members": [{"member": "SiMe₂(NMe₂)₂ [bis(dimethylamino)dimethylsilane]", "r²SCAN+rVV10": -0.93, "rev-vdW-DF2": -0.75, "optB88-vdW": -0.98, "HSE06-D3(BJ)": -1.04}, {"member": "SiMe₃(NMe₂) [(dimethylamino)trimethylsilane]", "r²SCAN+rVV10": -0.76, "rev-vdW-DF2": -0.53, "optB88-vdW": -0.77, "HSE06-D3(BJ)": -0.87}], "agreement": {"margin": 0.1, "all methods": {"on_each_member's_sign": {"agree": 2, "disagree": 0}, "on_each_pair's_order": {"agree": 1, "disagree": 0}}, "rev-vdW-DF2 against r²SCAN+rVV10": {"on_each_member's_sign": {"agree": 2, "disagree": 0}, "on_each_pair's_order": {"agree": 1, "disagree": 0}, "mean_difference": 0.205, "mean_absolute_difference_as_percent_of_the_mean_size": 24.3, "mean_absolute_difference_in_changes_between_members_as_percent_of_their_mean_size": 29.4}, "optB88-vdW against r²SCAN+rVV10": {"on_each_member's_sign": {"agree": 2, "disagree": 0}, "on_each_pair's_order": {"agree": 1, "disagree": 0}, "mean_difference": -0.03, "mean_absolute_difference_as_percent_of_the_mean_size": 3.6, "mean_absolute_difference_in_changes_between_members_as_percent_of_their_mean_size": 23.5}, "HSE06-D3(BJ) against r²SCAN+rVV10": {"on_each_member's_sign": {"agree": 2, "disagree": 0}, "on_each_pair's_order": {"agree": 1, "disagree": 0}, "mean_difference": -0.11, "mean_absolute_difference_as_percent_of_the_mean_size": 13.0, "mean_absolute_difference_in_changes_between_members_as_percent_of_their_mean_size": 0.0}}}, {"quantity": "the energy of the fastest reaction's top on the layer with one molecule missing, from the reactants, in eV", "methods_and_checks": ["Plane-wave PAW DFT on slabs in the DFT code. Learned potentials proposed the structures, r²SCAN+rVV10 converged them, and any other method is a single point on those. Energies have no zero-point terms. Each member has the fastest of its searched reactions, by transition-state theory at 250 °C and 10 Pa, so the sort can change along the series. A product can fall back until its by-product leaves, or until a further step uses it up, which is assumed to take a second. An H atom that splits off an arriving molecule on a metal is assumed not to return. The layer is one packing in a small periodic cell, on an ideal slab, and a missing molecule repeats in every cell. A real layer has a range of gaps, and boundaries and dirt, and can spread aside to make room. A co-reactant can also change it, as by hydrolysing a silane's remaining ligands. So these numbers don't say whether a real film grows. No barrier in a layer has been checked against a measurement. Forty cases on layers were searched again, from another seed and with twice the effort. In r²SCAN+rVV10, 76 bound states moved by 0.06 eV on average (5% of the binding), and three were lower by 0.2 to 0.9 eV. 126 reactions' tops moved by 0.15 eV (13% of their mean distance from the gas's level): 12 were lower by 0.2 to 1.3 eV, and 14 higher by 0.2 to 1.0. So the fastest rate at 250 °C moved over a hundredfold on 17 of 75 faces. Both searches share their potentials and their rules for sites, and can miss the same path. These are calculated steps on ideal slabs, and no forecast of whether or where a film grows, even where the methods agree. A rule that we built on such steps called 22 of 50 published cases of selective deposition rightly (44%), where always saying “no selectivity” gets 25."], "members": [{"member": "SiMe₂(NMe₂)₂ [bis(dimethylamino)dimethylsilane]", "note": "O–H* + MoO₂Cl₂ → O–MoO₂Cl* + HCl.", "r²SCAN+rVV10": 0.1, "rev-vdW-DF2": 0.26, "optB88-vdW": 0.01, "HSE06-D3(BJ)": -0.01}, {"member": "SiMe₃(NMe₂) [(dimethylamino)trimethylsilane]", "note": "O–H* + MoO₂Cl₂ → O–MoO₂Cl* + HCl.", "r²SCAN+rVV10": -0.04, "rev-vdW-DF2": 0.15, "optB88-vdW": -0.07, "HSE06-D3(BJ)": -0.1}], "agreement": {"margin": 0.1, "all methods": {"on_each_member's_sign": {"agree": 0, "disagree": 0, "too_close_to_tell": 2}, "on_each_pair's_order": {"agree": 0, "disagree": 0, "too_close_to_tell": 1}}, "rev-vdW-DF2 against r²SCAN+rVV10": {"on_each_member's_sign": {"agree": 0, "disagree": 0, "too_close_to_tell": 2}, "on_each_pair's_order": {"agree": 1, "disagree": 0}, "mean_difference": 0.175, "mean_absolute_difference_as_percent_of_the_mean_size": null, "mean_absolute_difference_in_changes_between_members_as_percent_of_their_mean_size": 21.4}, "optB88-vdW against r²SCAN+rVV10": {"on_each_member's_sign": {"agree": 0, "disagree": 0, "too_close_to_tell": 2}, "on_each_pair's_order": {"agree": 0, "disagree": 0, "too_close_to_tell": 1}, "mean_difference": -0.06, "mean_absolute_difference_as_percent_of_the_mean_size": null, "mean_absolute_difference_in_changes_between_members_as_percent_of_their_mean_size": 42.9}, "HSE06-D3(BJ) against r²SCAN+rVV10": {"on_each_member's_sign": {"agree": 0, "disagree": 0, "too_close_to_tell": 2}, "on_each_pair's_order": {"agree": 0, "disagree": 0, "too_close_to_tell": 1}, "mean_difference": -0.085, "mean_absolute_difference_as_percent_of_the_mean_size": null, "mean_absolute_difference_in_changes_between_members_as_percent_of_their_mean_size": 35.7}}}]}